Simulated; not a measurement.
{"property": "nucleation of a metal on a surface: a small cluster, flat against heaped", "metal": "Au", "atoms": 3, "substrate": "bare TiN(100)", "series": ["Au clusters on bare TiN(100), by the number of atoms", "Clusters of 3 atoms on bare TiN(100), by the metal", "Clusters of 3 Au atoms, by the substrate"], "slab": "The slab was cut from the bulk crystal, with 4 atomic layers. The lowest 2 are held at the bulk's places. Its cell has 104 atoms. ", "method": "Plane-wave PAW DFT, with a dipole correction, a 3×3 k-mesh and 0.15 eV of Gaussian smearing, from which the energies are extrapolated to none. r²SCAN+rVV10 (cutoff 510 eV) chose the structures. RPBE (510 eV) and PBEsol (510 eV) relaxed those again wherever they give a value, with no wider search. All are on r²SCAN+rVV10's lattice. In the DFT code each final energy had a search for lower electronic states with collinear spins, which doesn't try every magnetic order. There is no spin–orbit, zero-point or thermal term, and no vibrations were calculated. The free atom is in each method's lowest state, which needn't be the real atom's.", "search": "The learned potentials PET-MAD-S v1.6.0 and PET-OMat-S v1.0.0 (with D3) and a third one relaxed 370 random, grown and altered starts, and any that split or came within 4.3 Å of its periodic image was dropped. r²SCAN+rVV10 at 450 eV on a 2×2 k-mesh shifted off Γ began to relax 17 of their low structures, and went on with 8, of which 3 had the full settings. A potential also chose some of the relaxations' steps, but every structure here ends on DFT's own forces (at most 0.06 eV/Å, or 0.08 in the other relaxed methods).", "definitions": "A cluster is heaped if an atom sits on top of others, or stands over 1.2 Å above one and clearly further from the slab, so an upright one counts. Any other is called flat, and can be tilted, puckered or even three-dimensional. Either may be a saddle. One under which a bond of the slab has parted counts apart, as reacted. Reactions, alloying and defects weren't searched for. But for their difference, the energies are of the lower of flat and heaped, and a positive binding is a gain.", "known_errors": "This method missed our own marks against measurements. In r²SCAN+rVV10, dimers' binding on metals had a median error of 47% (0.09 eV; always guessing the measured median gives 34%), too strong in 6 of 14, with the right sign in 10 of 11 changes over 0.1 eV. Lone atoms' binding, nearly all on metals, had a median error of 26% (0.53 eV; always guessing the measured median gives 15%), too strong in 21 of 26, with the right sign in 48 of 62 changes over 0.1 eV. Whether the flat cluster of six is the lower gave the observed wetting in 50 of 59 pairs, and wrongly said 'wets' in 9 and 'does not wet' in 0, while guessing that metals alone are wetted gets 50. No nitride, silica or passivated face was among these. A search of twice the effort from another seed, on 25 random pairs of this sort, ended over 0.1 eV lower for 8 of 129 structures and as much higher for 1 (by at most 1.2 eV, or 11% of that one's binding against free atoms). It found 6 forms that the first hadn't, and missed 3. With a denser mesh (and a metal one layer thicker) or a wider sheet, the binding per atom of 12 clusters of four against free atoms moved by at most 0.09 eV (2%). Heaped less flat moved by at most 0.11 eV (10% of its mean size), but for one case whose new search missed the lowest heap, by 2.0 eV.", "doubts": ["Some of these results are doubtful; see the notes after them."], "energies_eV": {"heaped less flat, for the whole cluster (positive if flat is lower)": {"r²SCAN+rVV10": 0.8, "RPBE": 0.73, "PBEsol": 0.48}, "binding per atom, against lone adatoms": {"r²SCAN+rVV10": 0.12, "RPBE": -0.02, "PBEsol": 0.19}, "binding of the last atom, against a lone adatom": {"r²SCAN+rVV10": 0.29, "RPBE": 0.16, "PBEsol": 0.43}, "energy per atom over the bulk metal": {"r²SCAN+rVV10": 0.87, "RPBE": 0.41, "PBEsol": 0.96}, "binding per atom, against free atoms": {"r²SCAN+rVV10": 2.95, "RPBE": 2.04, "PBEsol": 2.77}}, "agreement_on_the_sign": {"heaped less flat, for the whole cluster (positive if flat is lower)": "all 3 methods agree", "binding per atom, against lone adatoms": "too close to tell, as a value is within 0.04 eV of zero"}, "structures_in_r²SCAN+rVV10": {"surface_cell_ang": [[10.77, 0.0], [0.0, 10.77]], "flat": {"shape": "a line", "raised_atoms": 0, "distances_between_neighbours_ang": [2.63, 2.63], "each_atom's_nearest_in_the_slab_ang": ["Ti 2.61", "Ti 2.67", "Ti 2.61"], "heights_over_the_clean_slab's_highest_atom_but_H_ang": [2.57, 2.62, 2.57], "largest_move_of_a_slab_atom_but_H_ang": 0.14, "bader_charge_e": -1.12, "atoms'_Hirshfeld_moments_muB": [-0.2, -0.1, -0.2], "moment_of_the_cell_muB": -0.7, "work_function_eV": 4.02, "binding_within_the_cluster_lifted_off_and_frozen_eV": 3.77, "binding_of_that_frozen_cluster_to_the_slab_eV": 5.08, "distance_to_its_periodic_image_ang": 7.0, "atoms_from_its_middle_ang": ["Au -1.46 -2.18 -0.02", "Au 0.00 0.00 0.03", "Au 1.46 2.18 -0.02"], "nearest_slab_atoms_ang": ["Ti -1.65 -2.48 -2.60", "Ti 1.65 2.47 -2.60", "Ti 0.00 0.00 -2.64", "N -2.09 -0.40 -2.66", "N 2.09 0.39 -2.66", "N -0.43 2.08 -2.66", "N 0.44 -2.08 -2.66"]}, "heaped": {"shape": "planar", "raised_atoms": 1, "distances_between_neighbours_ang": [2.5, 2.79, 3.01], "each_atom's_nearest_in_the_slab_ang": ["N 2.10", "Ti 4.56", "Ti 2.71, N 2.83, Ti 2.92, N 3.02"], "heights_over_the_clean_slab's_highest_atom_but_H_ang": [2.04, 4.32, 2.37], "largest_move_of_a_slab_atom_but_H_ang": 0.17, "bader_charge_e": -0.8, "atoms'_Hirshfeld_moments_muB": [0.0, 0.0, 0.0], "moment_of_the_cell_muB": 0.0, "work_function_eV": 3.95, "binding_within_the_cluster_lifted_off_and_frozen_eV": 3.81, "binding_of_that_frozen_cluster_to_the_slab_eV": 4.25, "distance_to_its_periodic_image_ang": 7.8, "atoms_from_its_middle_ang": ["Au 0.27 1.31 -0.87", "Au -0.04 0.33 1.41", "Au -0.23 -1.64 -0.54"], "nearest_slab_atoms_ang": ["N 0.47 1.73 -2.92", "Ti -0.78 -2.87 -2.89", "Ti 0.88 -0.47 -2.98", "N -1.24 -0.76 -3.04", "Ti -1.67 1.29 -3.05", "N 1.33 -2.46 -2.99", "Ti 2.56 2.11 -3.04", "Ti 0.04 3.81 -3.04"]}}, "lone_adatom": {"binding_against_the_free_atom_eV": {"r²SCAN+rVV10": 2.83, "RPBE": 2.07, "PBEsol": 2.58}, "in_r²SCAN+rVV10": {"each_atom's_nearest_in_the_slab_ang": ["Ti 2.52"], "heights_over_the_clean_slab's_highest_atom_but_H_ang": [2.55], "largest_move_of_a_slab_atom_but_H_ang": 0.19, "bader_charge_e": -0.62, "atoms'_Hirshfeld_moments_muB": [0.0], "moment_of_the_cell_muB": 0.0, "work_function_eV": 3.58}}, "free_atom's_unpaired_electrons": {"r²SCAN+rVV10": 1.0, "RPBE": 1.0, "PBEsol": 1.0}, "bulk_metal_cohesive_energy_eV": {"r²SCAN+rVV10": 3.82, "RPBE": 2.46, "PBEsol": 3.73}, "clean_slab_in_r²SCAN+rVV10": {"work_function_eV": 2.77}, "other_runs": "Those of the lone adatom, the clean slab and the other references are in this pair's record of two atoms, and each smaller cluster's in its own.", "notes_on_the_results": {"doubts": ["The program questioned the state or energy of the lone adatom in r²SCAN+rVV10 (unconfirmed_nonmagnetic_state) and the flat cluster of 2 in r²SCAN+rVV10 (unconfirmed_nonmagnetic_state)."]}, "run_times": ["relaxations with a learned potential, and not DFT, 4 runs (107 atoms): 1 to 16 s each on one shared H100.", "search for a cluster's structures on the learned potential PET-MAD-S v1.6.0 (107 atoms): 418 s on 8 vCPUs (Intel Xeon).", "search for a cluster's structures on the learned potential PET-OMat-S v1.0.0 (107 atoms): 417 s on 8 vCPUs (AMD EPYC).", "r²SCAN+rVV10 points of a first look at a cluster, in the DFT code, 9 runs (107 atoms): 100 to 131 s each on 8 vCPUs (AMD EPYC).", "r²SCAN+rVV10 points of a first look at a cluster (first steps chosen on PET-MAD-S v1.6.0, corrected to them), in the DFT code, 3 runs (107 atoms): 93 to 158 s each on 8 vCPUs (AMD EPYC).", "r²SCAN+rVV10 points of a first look at a cluster (first steps chosen on PET-OMat-S v1.0.0, corrected to them), in the DFT code, 5 runs (107 atoms): 104 to 161 s each on 8 vCPUs (AMD EPYC).", "r²SCAN+rVV10 points that relax a cluster (first steps chosen on PET-OMat-S v1.0.0, corrected to them), in the DFT code, 2 runs (107 atoms): 358 to 1,221 s each on 8 vCPUs (AMD EPYC).", "r²SCAN+rVV10 points that relax a cluster, with the search for lower states (first steps chosen on PET-MAD-S v1.6.0, corrected to them), in the DFT code, 3 runs (107 atoms): 566 to 1,264 s each on 32 vCPUs (AMD EPYC).", "RPBE points that relax a cluster, with the search for lower states (first steps chosen on PET-MAD-S v1.6.0, corrected to them), in the DFT code, 2 runs (107 atoms): 319 to 352 s each on 32 vCPUs (AMD EPYC).", "PBEsol points that relax a cluster, with the search for lower states (first steps chosen on PET-MAD-S v1.6.0, corrected to them), in the DFT code, 2 runs (107 atoms): 287 to 331 s each on 32 vCPUs (AMD EPYC, Intel Xeon).", "r²SCAN+rVV10 single points of a cluster lifted off its slab, with the search for lower states, in the DFT code, 2 runs (3 atoms): 56 to 81 s each on 8 vCPUs (AMD EPYC)."]}